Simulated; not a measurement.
{"formula": "Hf4VN4", "space_group": "I4/m", "property": "magnetic ground state among collinear orders", "method": {"name": "r²SCAN", "program": "dft", "known_error": "On metals of V to Ni other than oxides and halides in our tests, it told rightly whether a magnet has a net moment or is an antiferromagnet in 82 of 96, made strong magnets' net moments 14% too large on average, and gave moments to 13 of 22 that have no magnetic order. Its competing phases and elements may have used any of our builds. Put on one zero, their energies agreed within 0.13 meV per atom in nine of ten, but about one magnetic run in fifty ended in another state."}, "notes": ["The moments are spins alone, and a site's is that within a sphere whose radius is about 0.4 of its atom's shortest bond.", "The values with spin–orbit coupling rest on a further run, with no atom moved and the spins started along c. All the others leave it out.", "Moments that are too large can reverse the polarisation's sign, as they do in iron.", "In our tests r²SCAN made most magnetic metals' net moments too large, a few by over half. A weak moment can be several times too large, and even a large one may not be real."], "caution": "Some of these results are doubtful; see the notes after them.", "values": {"magnetic_order": "ferromagnetic", "kind_of_order_is_decided_in_this_method": true, "net_moment_μB_per_formula_unit": 1.22, "magnetisation_T": 0.13, "site_moments_μB": {"Hf": -0.04, "V": 1.33}, "spin_polarisation_at_fermi_level_percent": -57, "with_spin_orbit": {"sizes_of_spin_moments_μB": {"V": 1.31}, "net_spin_moment_μB_per_formula_unit": 1.16}, "without_it_on_the_same_k_points": {"sizes_of_spin_moments_μB": {"V": 1.31}, "net_spin_moment_μB_per_formula_unit": 1.16}, "list_of_orders": [{"order": "parallel spins", "energy_meV_per_magnetic_atom": 0}, {"order": "spins opposed in all of the V–V pairs at 4.53 Å, half at 5.43 Å and none at 6.99 Å", "energy_meV_per_magnetic_atom": 9.8}, {"order": "spins opposed in half of the V–V pairs at 4.53 Å, 1/4 at 5.43 Å and 1/4 at 6.99 Å", "energy_meV_per_magnetic_atom": 28}, {"order": "spins opposed in all of the V–V pairs at 4.53 Å, half at 5.43 Å and half at 6.99 Å", "energy_meV_per_magnetic_atom": 53}]}, "structure": {"cell": {"a": 6.986, "c": 4.528}, "sites": [["Hf", "8h", 0.1977, 0.3941, 0], ["V", "2a", 0, 0, 0], ["N", "8h", 0.0981, 0.7003, 0]], "relaxed_in": "r²SCAN", "starting_structure": "a guess, made by putting other elements into a known structure and scaling its cell"}, "ground_state": {"method": "r²SCAN", "program": "dft", "energy_above_hull_meV_per_atom": 114}, "notes_on_the_results": {"notes": ["By their coarse meshes of k-points, the list's energies can be several meV off.", "The polarisation is averaged over about 0.1 eV, and is negative since it favours the minority spin.", "This is the lowest state found from 12 collinear starts. The list's distances and energies, per V, are from rougher runs with fewer k-points, on the structure relaxed from parallel spins. With the two compared states relaxed and with the full k-points, the best other state lies 4.1 meV per V higher. The best other state turns over less often than the simplest orders do, as with two layers up and two down, or unevenly, as with one spin in four. Against parallel spins, the lowest of the simplest lies at +48 meV per V with the full k-points. The list leaves out further states, from +86 up.", "By our own fit to the orders' energies, the V–V pairs at 4.53 Å favour opposed spins, yet this order has them parallel. So a non-collinear order, which this search leaves out, may be lower."]}}